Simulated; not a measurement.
{"property": "nucleation of a metal on a surface: a small cluster, flat against heaped", "metal": "Bi", "atoms": 5, "substrate": "bare TiC(100)", "series": ["Bi clusters on bare TiC(100), by the number of atoms", "Clusters of 5 atoms on bare TiC(100), by the metal", "Clusters of 5 Bi atoms, by the substrate"], "slab": "The slab was cut from the bulk crystal, with 4 atomic layers. The lowest 2 are held at the bulk's places. Its cell has 104 atoms. ", "method": "Plane-wave PAW DFT, with a dipole correction, a 3×3 k-mesh and 0.15 eV of Gaussian smearing, from which the energies are extrapolated to none. r²SCAN+rVV10 (cutoff 450 eV) chose the structures. RPBE (420 eV) and PBEsol (420 eV) relaxed those again wherever they give a value, with no wider search. All are on r²SCAN+rVV10's lattice. In the DFT code each final energy had a search for lower electronic states with collinear spins, which doesn't try every magnetic order. There is no spin–orbit, zero-point or thermal term, and no vibrations were calculated. The free atom is in each method's lowest state, which needn't be the real atom's.", "search": "The learned potentials PET-MAD-S v1.6.0 and PET-OMat-S v1.0.0 (with D3) and a third one relaxed 470 random, grown and altered starts, and any that split or came within 4.3 Å of its periodic image was dropped. r²SCAN+rVV10 at 450 eV on a 2×2 k-mesh shifted off Γ began to relax 22 of their low structures, and went on with 8, of which 4 had the full settings. A potential also chose some of the relaxations' steps, but every structure here ends on DFT's own forces (at most 0.06 eV/Å, or 0.08 in the other relaxed methods).", "definitions": "A cluster is heaped if an atom sits on top of others, or stands over 1.2 Å above one and clearly further from the slab, so an upright one counts. Any other is called flat, and can be tilted, puckered or even three-dimensional. Either may be a saddle. One under which a bond of the slab has parted counts apart, as reacted. Reactions, alloying and defects weren't searched for. But for their difference, the energies are of the lower of flat and heaped, and a positive binding is a gain.", "known_errors": "This method missed our own marks against measurements. In r²SCAN+rVV10, dimers' binding on metals had a median error of 47% (0.09 eV; always guessing the measured median gives 34%), too strong in 6 of 14, with the right sign in 10 of 11 changes over 0.1 eV. Lone atoms' binding, nearly all on metals, had a median error of 26% (0.53 eV; always guessing the measured median gives 15%), too strong in 21 of 26, with the right sign in 48 of 62 changes over 0.1 eV. Whether the flat cluster of six is the lower gave the observed wetting in 50 of 59 pairs, and wrongly said 'wets' in 9 and 'does not wet' in 0, while guessing that metals alone are wetted gets 50. No nitride, silica or passivated face was among these. A search of twice the effort from another seed, on 25 random pairs of this sort, ended over 0.1 eV lower for 8 of 129 structures and as much higher for 1 (by at most 1.2 eV, or 11% of that one's binding against free atoms). It found 6 forms that the first hadn't, and missed 3. With a denser mesh (and a metal one layer thicker) or a wider sheet, the binding per atom of 12 clusters of four against free atoms moved by at most 0.09 eV (2%). Heaped less flat moved by at most 0.11 eV (10% of its mean size), but for one case whose new search missed the lowest heap, by 2.0 eV.", "doubts": ["Some of these results are doubtful; see the notes after them."], "energies_eV": {"heaped less flat, for the whole cluster (positive if flat is lower)": {"r²SCAN+rVV10": 1.16, "RPBE": 0.93, "PBEsol": 1.19}, "binding per atom, against lone adatoms": {"r²SCAN+rVV10": 0.55, "RPBE": 0.54, "PBEsol": 0.55}, "binding of the last atom, against a lone adatom": {"r²SCAN+rVV10": 0.49, "RPBE": 0.58, "PBEsol": 0.5}, "binding per atom, against free atoms": {"r²SCAN+rVV10": 2.82, "RPBE": 2.2, "PBEsol": 3.21}, "binding against two clusters, of 3 and 2 atoms": {"r²SCAN+rVV10": 0.07, "RPBE": 0.17, "PBEsol": 0.18}}, "agreement_on_the_sign": {"heaped less flat, for the whole cluster (positive if flat is lower)": "all 3 methods agree", "binding per atom, against lone adatoms": "all 3 methods agree"}, "structures_in_r²SCAN+rVV10": {"surface_cell_ang": [[11.02, 0.0], [0.0, 11.02]], "flat": {"shape": "planar", "raised_atoms": 0, "distances_between_neighbours_ang": [3.17, 3.46, 3.48, 3.86], "each_atom's_nearest_in_the_slab_ang": ["C 2.27", "C 2.27", "C 2.30", "C 2.28", "C 2.26"], "heights_over_the_clean_slab's_highest_atom_but_H_ang": [2.24, 2.26, 2.28, 2.25, 2.24], "largest_move_of_a_slab_atom_but_H_ang": 0.1, "bader_charge_e": 0.64, "atoms'_Hirshfeld_moments_muB": [0.0, 0.0, 0.0, 0.0, 0.0], "moment_of_the_cell_muB": 0.0, "work_function_eV": 3.72, "binding_within_the_cluster_lifted_off_and_frozen_eV": 4.46, "binding_of_that_frozen_cluster_to_the_slab_eV": 9.64, "distance_to_its_periodic_image_ang": 4.5, "atoms_from_its_middle_ang": ["Bi -2.65 -1.43 -0.01", "Bi 1.36 -0.86 0.00", "Bi -3.05 2.02 0.03", "Bi 0.31 2.85 0.00", "Bi 4.03 -2.58 -0.02"], "nearest_slab_atoms_ang": ["C 4.04 -2.69 -2.27", "C -2.75 -1.83 -2.24", "C 1.48 -0.98 -2.26", "C 0.63 3.24 -2.22", "C -3.58 2.40 -2.17", "Ti -3.17 0.29 -2.40", "Ti -1.48 2.82 -2.40", "Ti 1.06 1.12 -2.36", "Ti -0.63 -1.41 -2.35", "Ti 3.64 -0.52 -2.33", "Ti 6.16 -2.25 -2.32", "Ti 1.89 -3.16 -2.32", "Ti 4.46 -4.84 -2.35", "C -1.03 0.68 -2.35"]}, "heaped": {"shape": "three-dimensional", "raised_atoms": 1, "distances_between_neighbours_ang": [2.99, 3.03, 3.05, 3.14, 3.22], "each_atom's_nearest_in_the_slab_ang": ["C 2.33", "C 2.31", "Ti 3.81", "C 2.33", "C 2.27"], "heights_over_the_clean_slab's_highest_atom_but_H_ang": [2.34, 2.29, 3.76, 2.27, 2.27], "largest_move_of_a_slab_atom_but_H_ang": 0.1, "bader_charge_e": 0.7, "atoms'_Hirshfeld_moments_muB": [0.0, 0.0, 0.0, 0.0, 0.0], "moment_of_the_cell_muB": 0.0, "work_function_eV": 3.7, "binding_within_the_cluster_lifted_off_and_frozen_eV": 6.73, "binding_of_that_frozen_cluster_to_the_slab_eV": 6.22, "distance_to_its_periodic_image_ang": 5.5, "atoms_from_its_middle_ang": ["Bi 1.51 1.47 -0.25", "Bi -1.21 3.21 -0.29", "Bi -0.96 0.58 1.18", "Bi -1.14 -2.07 -0.32", "Bi 1.80 -3.19 -0.32"], "nearest_slab_atoms_ang": ["C 1.90 -3.22 -2.59", "C -1.51 2.71 -2.53", "C -0.66 -1.54 -2.54", "C 1.06 1.01 -2.49", "Ti -2.82 -1.96 -2.72", "Ti 3.23 1.45 -2.72", "Ti -1.94 4.86 -2.73", "Ti -0.24 -3.71 -2.72", "Ti 0.66 3.18 -2.70", "Ti 1.53 -1.10 -2.64", "Ti 2.34 -5.36 -2.68", "C -2.35 -4.09 -2.60", "Ti 4.06 -2.79 -2.70", "C 0.20 5.24 -2.61", "C 2.77 3.58 -2.60"]}}, "lone_adatom": {"binding_against_the_free_atom_eV": {"r²SCAN+rVV10": 2.27, "RPBE": 1.66, "PBEsol": 2.65}, "in_r²SCAN+rVV10": {"each_atom's_nearest_in_the_slab_ang": ["C 2.45, C 2.45, Ti 2.74, Ti 2.74"], "heights_over_the_clean_slab's_highest_atom_but_H_ang": [2.07], "largest_move_of_a_slab_atom_but_H_ang": 0.14, "bader_charge_e": 0.27, "atoms'_Hirshfeld_moments_muB": [0.0], "moment_of_the_cell_muB": 0.0, "work_function_eV": 4.18}}, "free_atom's_unpaired_electrons": {"r²SCAN+rVV10": 3.0, "RPBE": 3.0, "PBEsol": 3.0}, "clean_slab_in_r²SCAN+rVV10": {"work_function_eV": 4.5}, "other_runs": "Those of the lone adatom, the clean slab and the other references are in this pair's record of two atoms, and each smaller cluster's in its own.", "notes_on_the_results": {"doubts": ["With 5 Bi a learned potential gave a lower structure that came too near its periodic image, such as an endless chain, so a larger cell may hold a lower and longer shape."]}, "run_times": ["relaxations with a learned potential, and not DFT, 5 runs (109 atoms): 1 to 26 s each on one shared H100.", "search for a cluster's structures on the learned potential PET-MAD-S v1.6.0 (109 atoms): 725 s on 8 vCPUs (AMD EPYC).", "search for a cluster's structures on the learned potential PET-OMat-S v1.0.0 (109 atoms): 355 s on 8 vCPUs (AMD EPYC).", "r²SCAN+rVV10 points of a first look at a cluster, in the DFT code, 9 runs (109 atoms): 10 to 12 s each on one H100.", "r²SCAN+rVV10 points of a first look at a cluster (first steps chosen on PET-OMat-S v1.0.0, corrected to them), in the DFT code, 7 runs (109 atoms): 16 to 24 s each on one H100.", "r²SCAN+rVV10 points of a first look at a cluster (first steps chosen on PET-MAD-S v1.6.0, corrected to them), in the DFT code, 6 runs (109 atoms): 17 to 22 s each on one H100.", "r²SCAN+rVV10 points that relax a cluster, with the search for lower states, in the DFT code, 4 runs (109 atoms): 33 to 47 s each on one H100.", "RPBE points that relax a cluster, with the search for lower states, in the DFT code, 2 runs (109 atoms): 23 to 24 s each on one H100.", "PBEsol points that relax a cluster, with the search for lower states, in the DFT code, 2 runs (109 atoms): 23 to 24 s each on one H100.", "r²SCAN+rVV10 single points of a cluster lifted off its slab, with the search for lower states, in the DFT code, 2 runs (5 atoms): 12 to 18 s each on one H100."]}